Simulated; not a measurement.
{"formula": "Fr2Rb3H5", "space_group": "C2/m", "property": "orbital make-up of the electronic states", "method": {"name": "r²SCAN+rVV10, with Löwdin's projections of the states", "program": "our DFT code", "known_error": "In our tests on 61 crystals, our DFT code and VASP agreed within 0.05 eV on a centre and 1 point on a share nine times in ten, but another choice of orbitals often changes a share by 10 to 60% of itself, and typically moves a centre by 0.1 eV, or by 0.3 for an early metal's d and 0.7 for a metal's p."}, "notes": ["Our DFT code projects the states on free atoms' orbitals, made orthogonal by Löwdin's method, and our own script averages over energy, so counts and shares are approximate.", "A shell's centre is the mean energy of the middle 80% of its filled states, over all its element's atoms, and its marks are the means around their 10% and 90% points. Its count includes its share of the bonds, so a formally empty shell has one too.", "Energies are from the valence-band top, and states are counted down to −12 eV, or −17 for Rb 4p. A shell may have gaps between its marks, so its centre is a mean and needn't be a level. Weight in a distant band can pull a mark far out, and the centre too.", "The shares of the highest filled and the lowest empty state are means over any states that are degenerate with them. Those within 0.3 eV can differ, since a flatter band nearby can outweigh that state.", "These states are calculated without spin–orbit coupling, which would split Rb 4p.", "The remaining notes are on the crystal's structure and ground state.", "Nearly all the compounds of Fr from which the hull is built are copies of like elements' compounds, so a missing competing phase is likelier than usual.", "The gap in r²SCAN+rVV10 is typically 20 to 30% too narrow, by our tests."], "caution": "Some of these results are doubtful; see the notes after them.", "structure": {"cell": {"a": 15.228, "b": 4.318, "c": 10.945, "beta": 125.67}, "sites": [["Fr", "4i", 0.1749, 0, 0.7701], ["Rb", "2a", 0, 0, 0], ["Rb", "4i", 0.3875, 0, 0.6236], ["H", "2d", 0, 0.5, 0.5], ["H", "4i", 0.1979, 0, 0.3105], ["H", "4i", 0.408, 0, 0.0858]], "relaxed_in": "r²SCAN+rVV10", "starting_structure": "a guess, made by putting other elements into another crystal's structure, with its cell estimated from like compounds, by learned potentials and a fit to DFT's volumes"}, "values": {"filled_shells": {"Rb 4p": {"electrons_per_atom": 6.0, "centre_eV": -10.71, "lower_mark_eV": -10.9, "upper_mark_eV": -10.5}, "H 1s": {"electrons_per_atom": 1.6, "centre_eV": -0.56, "lower_mark_eV": -1.2, "upper_mark_eV": -0.2}}, "shares_within_0.3_eV_of_the_valence_band_top_percent": {"H 1s": 88, "the rest": 12}, "shares_within_0.3_eV_of_the_conduction_band_bottom_percent": {"H 1s": 3, "the rest": 97}, "shares_of_the_highest_filled_state_percent": {"H 1s": 92, "the rest": 8}, "shares_of_the_lowest_empty_state_percent": {"the rest": 100}}, "ground_state": {"method": "r²SCAN+rVV10", "program": "our DFT code", "energy_above_hull_meV_per_atom": 21, "magnetic_order": "none"}, "notes_on_the_results": {"notes": ["The highest energy at which Rb 4p holds most of the states is −10.47 eV, and the next band begins 2.70 eV above that.", "The rest of the states lies in shells that aren't named, such as most elements' outer s, or in no orbital, as between the atoms. At the conduction-band bottom it is so large that the named shells are a poor description. Most metals' empty p shells aren't projected on, so their neighbours' counts and shares take in part of that weight."]}, "run_times": {"this_property": ["Our DFT code, r²SCAN+rVV10 single point with density of states (10 atoms, 6×6×6 k-mesh, 14×14×14 k-mesh for the density of states): 1.8 min on 16 vCPUs (Intel Xeon)."]}}